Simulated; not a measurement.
{"formula": "NaScAt4", "space_group": "P2/m", "property": "orbital make-up of the electronic states", "method": {"name": "r²SCAN+rVV10, with Löwdin's projections of the states", "program": "our DFT code", "known_error": "In our tests on 61 crystals, our DFT code and VASP agreed within 0.05 eV on a centre and 1 point on a share nine times in ten, but another choice of orbitals often changes a share by 10 to 60% of itself, and typically moves a centre by 0.1 eV, or by 0.3 for an early metal's d and 0.7 for a metal's p."}, "notes": ["Our DFT code projects the states on free atoms' orbitals, made orthogonal by Löwdin's method, and our own script averages over energy, so counts and shares are approximate.", "A shell's centre is the mean energy of the middle 80% of its filled states, over all its element's atoms, and its marks are the means around their 10% and 90% points. Its count includes its share of the bonds, so a formally empty shell has one too.", "Energies are from the valence-band top, and states are counted down to −17 eV. A shell may have gaps between its marks, so its centre is a mean and needn't be a level. Weight in a distant band can pull a mark far out, and the centre too.", "The shares of the highest filled and the lowest empty state are means over any states that are degenerate with them. Those within 0.3 eV can differ, since a flatter band nearby can outweigh that state.", "The rest of the states lies in shells that aren't named, such as most elements' outer s, or in no orbital, as between the atoms. Most metals' empty p shells aren't projected on, so their neighbours' counts and shares take in part of that weight.", "The d shell of Sc is wide enough to take in part of the neighbours' states, so its weight in the filled states can be too high.", "These states are calculated without spin–orbit coupling, which would split At 6p, and could mix or swap the make-up of the band edges.", "The remaining notes are on the crystal's structure and ground state.", "Nearly all the compounds of At from which the hull is built are copies of like elements' compounds, so a missing competing phase is likelier than usual.", "Spin–orbit coupling, left out unless a result names it, is strong in At. In our r²SCAN tests it raised four astatides' formation energies by 0.2 eV per At atom, lowered KAtF₄'s by as much, and narrowed the astatides' gaps by up to 0.9 eV.", "The gap in r²SCAN+rVV10 is typically 20 to 30% too narrow, by our tests.", "With spin–orbit coupling a gap in r²SCAN+rVV10 is usually too narrow, so it needn't be nearer the real one than the gap without."], "values": {"filled_shells": {"Sc 3d": {"electrons_per_atom": 1.6, "centre_eV": -2.03, "lower_mark_eV": -5.9, "upper_mark_eV": -1.0}, "At 6p": {"electrons_per_atom": 5.4, "centre_eV": -1.77, "lower_mark_eV": -3.2, "upper_mark_eV": -0.6}}, "shares_within_0.3_eV_of_the_valence_band_top_percent": {"At 6p": 98, "Sc 3d": 1, "the rest": 1}, "shares_within_0.3_eV_of_the_conduction_band_bottom_percent": {"Sc 3d": 90, "At 6p": 5, "the rest": 5}, "shares_of_the_highest_filled_state_percent": {"At 6p": 99, "the rest": 1}, "shares_of_the_lowest_empty_state_percent": {"Sc 3d": 92, "At 6p": 2, "the rest": 6}}, "structure": {"cell": {"a": 7.007, "b": 4.321, "c": 7.796, "beta": 88.76}, "sites": [["Na", "1a", 0, 0, 0], ["Sc", "1f", 0, 0.5, 0.5], ["At", "2m", 0.2503, 0, 0.65], ["At", "2n", 0.2577, 0.5, 0.1939]], "relaxed_in": "r²SCAN+rVV10", "starting_structure": "a guess, made by putting other elements into a known structure and scaling its cell"}, "ground_state": {"method": "r²SCAN+rVV10", "program": "our DFT code", "energy_above_hull_meV_per_atom": 27, "magnetic_order": "none"}, "run_times": {"this_property": ["Our DFT code, r²SCAN+rVV10 single point with density of states (6 atoms, 96 k-points, 728-point k-mesh for the density of states): 38 s on 16 vCPUs (Intel Xeon)."]}}